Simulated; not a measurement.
{"formula": "CaAuGa3", "space_group": "I4mm", "property": "orbital make-up of the electronic states", "method": {"name": "r²SCAN, with Löwdin's projections of the states", "program": "our DFT code", "known_error": "In our tests on 61 crystals, our DFT code and VASP agreed within 0.05 eV on a centre and 1 point on a share nine times in ten, but another choice of orbitals often changes a share by 10 to 60% of itself, and typically moves a centre by 0.1 eV, or by 0.3 for an early metal's d and 0.7 for a metal's p."}, "notes": ["Our DFT code projects the states on free atoms' orbitals, made orthogonal by Löwdin's method, and our own script averages over energy, so counts and shares are approximate.", "A shell's centre is the mean energy of the middle 80% of its filled states, over all its element's atoms, and its marks are the means around their 10% and 90% points. Its count includes its share of the bonds, so a formally empty shell has one too.", "Energies are from the Fermi level, and states are counted down to −12 eV, or −17 for Ga 4s and Ga 4p. A shell may have gaps between its marks, so its centre is a mean and needn't be a level. Weight in a distant band can pull a mark far out, and the centre too.", "Densities of states are of both spins, and are converged to about 5%, except beside narrow peaks and in dips. Those at the Fermi level are averaged over about 0.1 eV, so beside a steep edge they take in its tail.", "The rest of the states lies in shells that aren't named, such as most elements' outer s, or in no orbital, as between the atoms. Most metals' empty p shells aren't projected on, so their neighbours' counts and shares take in part of that weight.", "The empty d shell of Ca is projected on for the shares, and not for the counts.", "The d shell of Ca is wide enough to take in part of the neighbours' states, so its weight at the Fermi level can be too high.", "These states are calculated without spin–orbit coupling, which would split Au 5d."], "values": {"filled_shells": {"Au 5d": {"electrons_per_atom": 9.6, "centre_eV": -5.26, "lower_mark_eV": -6.3, "upper_mark_eV": -4.0}, "Ga 4s": {"electrons_per_atom": 1.2, "centre_eV": -6.47, "lower_mark_eV": -10.1, "upper_mark_eV": -1.8}, "Ga 4p": {"electrons_per_atom": 2.4, "centre_eV": -3.44, "lower_mark_eV": -8.2, "upper_mark_eV": -0.6}}, "states_at_the_fermi_level_per_eV_per_atom": 0.33, "mean_states_per_eV_per_atom_in_ranges_from_the_fermi_level": {"−1.5 to 0 eV": 0.4, "−0.3 to 0 eV": 0.35, "0 to 0.3 eV": 0.31, "0 to 1.5 eV": 0.24}, "shares_at_the_fermi_level_percent": {"Ga 4p": 60, "Ca 3d": 16, "Ga 4s": 10, "Au 5d": 5, "the rest": 9}, "states_at_the_fermi_level_per_eV_per_atom_of_its_element": {"Ca 3d": 0.26, "Au 5d": 0.086, "Ga 4s": 0.056, "Ga 4p": 0.33}}, "structure": {"cell": {"a": 4.155, "c": 11.453}, "sites": [["Ca", "2a", 0, 0, 0], ["Au", "2a", 0, 0, 0.3919], ["Ga", "2a", 0, 0, 0.6121], ["Ga", "4b", 0, 0.5, 0.2495]], "relaxed_in": "r²SCAN", "starting_structure": "a guess, made by putting other elements into another crystal's structure, and relaxing or resizing it with learned potentials"}, "ground_state": {"method": "r²SCAN", "program": "our DFT code", "energy_above_hull_meV_per_atom": 0, "magnetic_order": "none"}, "notes_on_the_results": {"notes": ["Within 1.5 eV of the Fermi level the density of states, per eV and atom and averaged over about 0.1 eV, is highest (0.50) at −1.20 eV. Within 1.5 eV of the Fermi level it is lowest (0.17) at +0.80 eV."]}, "run_times": {"this_property": ["Our DFT code, r²SCAN single point with density of states, 2 runs (5 atoms, 9×9×9 k-mesh, 17×17×17 k-mesh for the density of states): 54 to 69 s each on 4 vCPUs (AMD EPYC).", "Of these, the runs added for the analysis of the shells (methods run: r²SCAN) used 4.6 vCPU-minutes.", "Of these, the runs added for the analysis of the Fermi level (methods run: r²SCAN) used 3.6 vCPU-minutes.", "A calculation may also rest on runs that weren't added for it."]}}